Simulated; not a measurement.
{"formula": "Sr3Sc2TeO9", "space_group": "P-3m1", "property": "lattice thermal conductivity", "of": {"temperature_K": 300}, "method": {"name": "harmonic phonons by finite displacements in r²SCAN", "program": "Our DFT code for the forces and phonopy 4.13 for the interpolation, with our own scripts for the force constants and sums", "known_error": "In our tests of r²SCAN, 11 of 136 crystals with a measured structure had an imaginary mode, and in 7 crystals whose lowest mode was at 20i to 73i cm⁻¹, VASP's lay within 9 cm⁻¹ of it."}, "notes": ["The values leave out spin–orbit coupling.", "The remaining notes are on the crystal's structure and ground state.", "The gap in r²SCAN is typically 20 to 30% too narrow, by our tests."], "caution": "Some of these results are doubtful; see the notes after them.", "structure": {"cell": {"a": 5.71, "c": 7.01}, "sites": [["Sr", "1a", 0, 0, 0], ["Sr", "2d", "1/3", "2/3", 0.3109], ["Sc", "2d", "1/3", "2/3", 0.8385], ["Te", "1b", 0, 0, 0.5], ["O", "3e", 0.5, 0, 0], ["O", "6i", 0.1582, 0.8418, 0.6572]], "relaxed_in": "r²SCAN", "starting_structure": "a guess, made by putting other elements into another crystal's structure, and relaxing or resizing it with learned potentials"}, "values": {"conductivity_W_per_m_K": null}, "ground_state": {"method": "r²SCAN", "program": "our DFT code", "energy_above_hull_meV_per_atom": 0, "magnetic_order": "none"}, "notes_on_the_results": {"notes": ["No conductivity was calculated, since the Boltzmann equation needs every phonon to be real.", "There are imaginary modes at 4 of the 4 wavevectors that were calculated. The lowest calculated mode is 141i cm⁻¹ at A. It has 100% of its kinetic energy on O, and moves the atoms mostly perpendicular to c. O moves furthest. So the crystal would distort at 0 K, unless zero-point motion prevents it. Heat can make such a structure stable, which harmonic phonons can't show."]}, "run_times": {"this_property": ["Our DFT code, r²SCAN single point, 19 runs (15 atoms, 4×4×4 k-mesh): 11 to 25 s each on 4 vCPUs (AMD EPYC), summing to 6.6 min.", "Our DFT code, r²SCAN single point, 38 runs (30 atoms, 32 k-points): 7 to 16 s each on 16 vCPUs (AMD EPYC), summing to 8.2 min.", "Our DFT code, r²SCAN DFPT permittivity and Born charges with their ground state (15 atoms, 4×4×4 k-mesh, further k-points of its own for the field's response): 10 s on 16 vCPUs (AMD EPYC).", "phonopy, phonon spectrum and thermal properties from given force constants (15 atoms): 6 s on 4 vCPUs (Intel Xeon).", "phonopy, phonon density of states from given force constants (15 atoms): 4 s on 4 vCPUs (Intel Xeon).", "Together these used 2.7 vCPU-hours."]}}